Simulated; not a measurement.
{"formula": "SrAu9Al3", "space_group": "C2/m", "property": "Bader charges", "method": {"name": "r²SCAN, with Bader's analysis of the density", "program": "our DFT code", "known_error": "In our tests on over 100 crystals, our DFT code's and VASP's mean charges of an element differed by 0.01 e in the median, and by about 0.3 e at most, in perchlorates, where our DFT code's match a calculation with all the electrons."}, "notes": ["Sites are numbered by element in the order of the structure's list, and are given only where an element's atoms differ by 0.05 e or more.", "A Bader charge is not an oxidation state: in a salt it's usually smaller, and in an alloy it also counts how the atoms share the space.", "Our own script averages the atoms' charges, and gives any maximum of the density on a bond between two like atoms of a non-metal or metalloid to those atoms.", "Electrons between the atoms, as in an electride, count as an atom's unless the density has a maximum there.", "The values leave out spin–orbit coupling."], "values": {"mean_charges_e": {"Sr": 1.47, "Au": -0.79, "Al": 1.88}, "charges_of_unlike_sites_e": {"Au1": -0.59, "Au2": -0.92, "Au3": -0.71}, "mean_basin_volumes_Å3": {"Sr": 17.1, "Au": 22.3, "Al": 6.8}}, "structure": {"cell": {"a": 5.441, "b": 13.643, "c": 6.754, "beta": 108.21}, "sites": [["Sr", "2a", 0, 0, 0], ["Au", "2c", 0, 0, 0.5], ["Au", "8j", 0.0754, 0.3889, 0.2196], ["Au", "8j", 0.1277, 0.177, 0.327], ["Al", "2d", 0, 0.5, 0.5], ["Al", "4e", 0.25, 0.25, 0]], "relaxed_in": "r²SCAN", "starting_structure": "a guess, made by putting other elements into another crystal's structure, and relaxing or resizing it with learned potentials"}, "ground_state": {"method": "r²SCAN", "program": "our DFT code", "energy_above_hull_meV_per_atom": 7, "magnetic_order": "none"}, "run_times": {"this_property": ["Our DFT code, r²SCAN single point with Bader charges (13 atoms, 420 k-points): 22 s on 16 vCPUs (AMD EPYC)."]}}